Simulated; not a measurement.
{"material": "amorphous Ge₃₁Sb₂₁Se₂₆.₄Te₂₁.₆", "family": "chalcogenide glasses", "design": {"Ge": 31, "As": 0, "Sb": 21, "Si": 0, "Ga": 0, "chalcogens": {"Se": 55, "Te": 45}}, "nominal_atomic_percent": {"Ge": 31, "Sb": 21, "Se": 26.4, "Te": 21.6}, "method": "One small cell of this glass, which a learned potential quenched from the melt. r²SCAN-D3 in the DFT code relaxed the atoms without spin, in a cell whose volume the potential had set, and HSE06 was run on the result. A gap lies between a cell's highest filled and lowest empty levels at Γ. The gap without tail states leaves about four orbitals per hundred atoms out of each band. The formation energy is from the elements' crystals, with no correction. The quench is many orders of magnitude faster than any real melt's, and the glass has no hydrogen or pores, so a deposited film may be denser or lighter. This composition may crystallise or unmix when it is really melted. In tests r²SCAN-D3 lowered the potential's resting cells by 20 to 75 meV/atom, so the potential's structures are approximate.", "check_against_measurements": "None of these values has been checked against measurements.", "atoms_in_the_cell": {"Ge": 26, "Sb": 18, "Se": 22, "Te": 18}, "shows_crystalline_order": false, "formation_energy_ev_per_atom": -0.026, "r2scan_gap_ev": 0.341, "r2scan_gap_without_tail_states_ev": 0.968, "hse06_gap_ev": 0.518, "hse06_gap_without_tail_states_ev": 1.273, "relaxation": {"converged": true, "steps": 11, "energy_change_ev": -2.316, "largest_force_left_ev_per_angstrom": 0.051}, "structure_from_the_learned_potential": {"cubic_cell_side_angstrom": 13.685, "positions_angstrom": {"Ge": [[13.233, 7.463, 4.025], [0.185, 0.0, 12.413], [10.12, 3.197, 1.608], [10.827, 12.515, 0.896], [11.967, 6.405, 2.04], [6.245, 4.404, 3.845], [8.755, 4.178, 3.468], [7.224, 7.064, 11.261], [4.219, 9.504, 11.681], [6.175, 10.858, 6.727], [4.244, 5.257, 1.184], [3.825, 3.748, 6.037], [12.295, 10.035, 11.388], [11.825, 12.306, 12.278], [3.923, 13.577, 6.778], [7.622, 11.671, 12.954], [2.058, 10.829, 11.23], [13.265, 1.394, 8.71], [1.267, 3.182, 10.388], [8.299, 6.06, 0.635], [10.121, 0.122, 4.568], [1.298, 2.548, 0.368], [10.383, 2.672, 10.578], [5.374, 10.83, 13.442], [11.548, 2.181, 4.816], [9.473, 0.901, 1.039]], "Sb": [[2.075, 4.152, 2.472], [5.125, 5.359, 11.312], [2.303, 6.157, 7.126], [0.307, 7.114, 9.028], [9.431, 6.486, 9.859], [9.079, 13.357, 7.022], [10.068, 13.451, 10.562], [2.784, 8.888, 6.124], [5.94, 8.744, 9.597], [7.169, 2.609, 7.229], [11.88, 6.358, 7.164], [4.105, 11.391, 8.431], [8.081, 11.096, 10.35], [13.611, 8.272, 12.962], [1.267, 10.967, 2.89], [4.096, 11.847, 2.756], [2.086, 0.364, 4.84], [7.898, 7.568, 7.581]], "Se": [[0.979, 0.237, 0.971], [6.139, 4.917, 6.282], [4.537, 2.658, 3.898], [11.475, 3.044, 8.462], [9.177, 10.791, 0.802], [7.648, 8.119, 13.309], [0.018, 5.509, 5.373], [0.521, 5.654, 0.999], [4.18, 12.806, 0.372], [0.294, 10.251, 9.656], [12.253, 2.757, 2.602], [5.211, 9.696, 1.859], [0.202, 5.354, 10.878], [1.208, 10.475, 13.511], [10.354, 9.101, 10.392], [4.261, 6.674, 9.105], [2.005, 13.23, 10.924], [13.204, 2.348, 12.148], [8.286, 0.687, 3.106], [9.886, 3.808, 5.564], [11.833, 8.663, 1.086], [5.187, 6.427, 3.04]], "Te": [[7.749, 0.646, 12.805], [10.504, 4.96, 13.341], [11.947, 8.848, 5.848], [7.856, 3.615, 9.772], [8.77, 10.356, 7.116], [0.308, 2.146, 6.167], [3.245, 2.742, 12.274], [5.497, 8.761, 5.352], [6.516, 4.054, 0.361], [5.781, 12.881, 10.085], [9.017, 6.773, 3.112], [4.387, 2.109, 8.185], [11.616, 12.04, 3.383], [11.675, 12.76, 8.186], [2.045, 8.249, 3.39], [3.572, 7.126, 12.92], [0.833, 11.697, 5.699], [6.148, 13.118, 5.384]]}}, "structure_relaxed_by_dft": {"cubic_cell_side_angstrom": 13.685, "positions_angstrom": {"Ge": [[12.886, 7.391, 4.392], [0.339, 13.467, 12.659], [10.062, 3.308, 1.419], [10.669, 12.622, 0.829], [11.958, 6.354, 2.177], [6.277, 4.3, 3.665], [8.752, 4.316, 3.343], [7.209, 7.166, 11.111], [4.273, 9.37, 11.653], [6.126, 10.859, 6.707], [4.138, 5.178, 1.005], [3.842, 3.839, 5.585], [12.238, 10.071, 11.348], [11.819, 12.385, 12.266], [4.004, 0.008, 6.886], [7.497, 11.704, 12.901], [2.129, 10.753, 11.461], [13.459, 1.324, 8.372], [1.185, 3.055, 10.42], [8.153, 6.205, 0.666], [10.192, 0.113, 4.552], [1.588, 2.363, 0.302], [10.749, 3.027, 10.344], [5.26, 10.79, 13.529], [11.537, 2.23, 4.642], [9.298, 0.995, 0.996]], "Sb": [[1.955, 4.103, 2.319], [5.161, 5.36, 10.943], [2.207, 5.749, 7.541], [0.35, 6.924, 9.418], [9.571, 6.8, 9.891], [9.057, 13.381, 6.914], [10.383, 0.134, 10.487], [2.442, 8.572, 6.698], [6.272, 9.14, 9.66], [7.339, 2.726, 7.001], [11.878, 6.293, 7.584], [4.262, 11.52, 8.542], [8.148, 11.304, 10.312], [13.345, 8.261, 12.946], [1.116, 10.486, 3.093], [3.956, 11.387, 2.969], [2.296, 0.088, 4.793], [7.837, 7.509, 7.643]], "Se": [[0.966, 0.241, 1.252], [6.14, 5.033, 5.987], [4.883, 2.391, 3.664], [11.739, 3.039, 8.115], [8.915, 11.052, 1.015], [7.509, 8.168, 13.248], [13.385, 5.364, 5.662], [0.699, 6.08, 1.237], [3.995, 12.616, 0.697], [0.387, 10.495, 9.813], [12.19, 2.827, 2.418], [5.342, 9.501, 1.866], [13.537, 5.002, 11.039], [1.146, 10.317, 13.653], [10.503, 9.361, 9.866], [4.397, 6.642, 8.801], [2.321, 13.163, 11.357], [13.397, 2.15, 12.337], [8.365, 0.846, 3.202], [9.835, 3.904, 5.439], [11.604, 8.57, 1.088], [5.092, 6.28, 2.939]], "Te": [[7.357, 0.688, 12.997], [10.264, 5.076, 13.184], [12.213, 8.935, 6.471], [8.151, 3.771, 9.47], [8.694, 10.193, 6.759], [0.508, 2.1, 5.743], [3.439, 2.748, 12.19], [5.058, 8.81, 5.505], [6.496, 4.15, 0.194], [5.971, 13.219, 9.974], [8.815, 6.93, 3.107], [4.407, 2.409, 7.903], [11.738, 12.174, 3.2], [11.669, 12.839, 8.158], [1.822, 7.878, 3.976], [3.447, 6.924, 12.672], [1.013, 11.51, 5.779], [6.142, 13.154, 5.42]]}}, "run_times": ["a learned potential's quench at 0.5 K/ps in LAMMPS, 4 melts to a run, 4 runs (400 to 401 atoms): 6,470 to 7,180 s each on 4 vCPUs (AMD EPYC).", "a learned potential's quench of 6 small cells in LAMMPS (78 atoms): 269 s on 4 vCPUs (AMD EPYC).", "r²SCAN-D3 relaxation, 6 runs (77 to 84 atoms): 132 to 286 s each on 16 vCPUs (AMD EPYC, Intel Xeon).", "r²SCAN-D3 single point, 6 runs (77 to 84 atoms): 11 to 26 s each on 16 vCPUs (AMD EPYC, Intel Xeon).", "HSE06 single point, 6 runs (77 to 84 atoms): 30 to 105 s each on 16 vCPUs (AMD EPYC, Intel Xeon)."]}